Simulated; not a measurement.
{"formula": "Y8PtAu2", "space_group": "C2/m", "property": "Bader charges", "method": {"name": "r²SCAN, with Bader's analysis of the density", "program": "our DFT code", "known_error": "In our tests on over 100 crystals, our DFT code's and VASP's mean charges of an element differed by 0.01 e in the median, and by about 0.3 e at most, in perchlorates, where our DFT code's match a calculation with all the electrons."}, "notes": ["Sites are numbered by element in the order of the structure's list, and are given only where an element's atoms differ by 0.05 e or more.", "A Bader charge is not an oxidation state: in a salt it's usually smaller, and in an alloy it also counts how the atoms share the space.", "Our own script averages the atoms' charges, and gives any maximum of the density on a bond between two like atoms of a non-metal or metalloid to those atoms.", "Electrons between the atoms, as in an electride, count as an atom's unless the density has a maximum there.", "The values leave out spin–orbit coupling."], "caution": "The crystal's structure or ground state is in some doubt; see the notes after the results.", "values": {"mean_charges_e": {"Y": 1.2, "Pt": -3.41, "Au": -3.08}, "charges_of_unlike_sites_e": {"Y1": 0.82, "Y2": 1.46, "Y3": 1.25, "Y4": 1.25}, "mean_basin_volumes_Å3": {"Y": 21.1, "Pt": 45.1, "Au": 42.2}}, "structure": {"cell": {"a": 17.7, "b": 5.118, "c": 6.811, "beta": 104.54}, "sites": [["Y", "4i", 0.0883, 0, 0.4364], ["Y", "4i", 0.1628, 0, 0.97], ["Y", "4i", 0.2948, 0, 0.6747], ["Y", "4i", 0.4677, 0, 0.2126], ["Pt", "2a", 0, 0, 0], ["Au", "4i", 0.3111, 0, 0.2687]], "relaxed_in": "r²SCAN", "starting_structure": "a guess, made by putting other elements into a known structure and scaling its cell"}, "ground_state": {"method": "r²SCAN", "program": "our DFT code", "energy_above_hull_meV_per_atom": 60, "magnetic_order": "ferromagnetic", "kind_of_order_is_decided_in_this_method": false}, "notes_on_the_results": {"notes": ["The remaining notes are on the crystal's structure and ground state.", "The magnetic order is undecided, since a rougher run with opposed spins, which are slight within the atomic spheres, ended near or below parallel spins and wasn't followed up. DFT often gives a metal weak moments that the real one lacks, so this one's may not be real."]}, "run_times": {"this_property": ["Our DFT code, r²SCAN single point with Bader charges (11 atoms, 320 k-points, spin-polarised): 99 s on 16 vCPUs (AMD EPYC)."]}}